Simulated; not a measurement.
{"subject": "a clean grain boundary", "material": "MoSi2 (C11b)", "boundary": "(118)[1-10] symmetric tilt boundary", "method": "Plane-wave PAW DFT in our DFT code, at 0 K, without vibrations or spin–orbit coupling. The cell is a periodic bicrystal of 84 atoms, with two equivalent boundaries about 13 Å apart. r²SCAN relaxed its atoms (to 0.01 eV/Å, from a shaken start in place of the program's test for saddles) and its third vector, with the other two held at r²SCAN's bulk lattice. The boundary's energy is the bicrystal's excess over the perfect crystal, on the same k-points in the plane. The work of separation is the energy to part one boundary into two faces in the same repeat, so it has no plastic work and no larger reconstruction. The faces are as the cut leaves them, and may keep part of the boundary. r²SCAN relaxed the faces on a coarser mesh, and their energy is on the bicrystal's. The values in PBEsol and RPBE are single points on r²SCAN's structures, scaled evenly to each method's own bulk volume. The bicrystal's mesh has 80 k-points, a Gaussian smearing of 0.15 eV is extrapolated to none, and the smooth cutoff's middle is 450 eV in r²SCAN, 450 eV in PBEsol and 450 eV in RPBE. The search for lower electronic states was on for these energies.", "search": "Potentials only proposed the structures. 533 trials, many with annealing, varied the grains' slide and the boundary's number of atoms, in repeats of up to 2 coincidence cells, at the crystal's own composition. Most ran on the learned potential NEP89, and the learned potential PET-MAD ranked the best. The first two searches, which were independent, ended on the same energy. r²SCAN relaxed 5 candidates, and this is the lowest that ended soundly, or the simplest within 0.003 J/m² plus 0.7% of it. The cut is the weakest that the potential found among 79 flat and wavy ones, with the two weakest compared in r²SCAN.", "lab_check": "Our energies of conducting compounds' boundaries have no lab check, as we found no usable measurement.", "our_tests": "These are of samples from all our crystals. Of 62 boundaries searched again, about three times as long and from other seeds, 4 fell by 3 to 5% in energy and no other by over 1%. In 30, grains 1.7 times as thick changed the energy by 1.3% on average (at most 6.5%), and the excess volume by 0.03 Å (10% of its mean). Relaxing 13 again, with no symmetry and the program's own tolerances and test for saddles, left 12 within 0.5%, while one grain of the other transformed. On six, VASP's r²SCAN was within 3% of our DFT code's in the work of separation, and in the energy within 4%, or 0.003 J/m² for a twin of 0.02.", "doubts": ["Its work of separation is an upper bound, as a larger repeat or a further search may find a weaker cut."], "geometry": {"relation": "The upper grain is the lower one turned by 180° about the boundary's normal.", "disorientation_deg": 47, "lower_grain's_directions": {"x": "[1-10]", "y": "[44-1]"}, "r²SCAN_lattice_constants_A": [3.202, 3.202, 7.818], "in_series": ["symmetric tilt about [1-10], at 47° (the tilt angle, which is 0° on (001))"]}, "boundary_energy_J_m2": {"r²SCAN": 2.229, "PBEsol": 2.172, "RPBE": 1.97}, "work_of_separation_J_m2": {"r²SCAN": 3.04, "PBEsol": 3.47, "RPBE": 2.61}, "agreement": "The methods agree on the sign of the boundary's energy, and span 12% of r²SCAN's value. The methods agree on the sign of the work of separation, and span 28% of r²SCAN's value.", "r²SCAN_form": {"about": "A bond joins unlike atoms within 3.28 Å, so any between like atoms go uncounted. An atom is disturbed if its nearest shells, of twelve or more atoms, lie, as a root mean square, over a tenth of the shortest bond from their places in either grain. A hole's radius is the distance from its middle to the nearest nucleus. Counts are for one boundary.", "excess_volume_A3_per_A2": 0.3, "repeat_in_coincidence_cells": 1, "repeat's_area_A2": 44.7, "the_boundary's_plane_is": "no mirror or glide plane", "disturbed_atoms_per_nm2": 29.1, "net_bonds_missing_per_nm2": 11.2, "bonds_cut_in_separation_per_nm2": 22.4, "shortest_distances_A": {"bicrystal": {"Mo–Mo": 2.98, "Mo–Si": 2.41, "Si–Si": 2.28}, "bulk": {"Mo–Mo": 3.2, "Mo–Si": 2.6, "Si–Si": 2.58}}, "roomiest_hole's_radius_A": {"bicrystal": 2.03, "bulk": 1.73}}, "r²SCAN_sites": {"about": "The 12 most disturbed of the boundary's unlike sites, and then the bulk's.", "columns": ["element", "height_over_the_boundary_A", "in_each_repeat", "bonds", "shortest_bond_A", "mean_bond_A", "voronoi_volume_A3", "bader_charge_e"], "rows": [["Mo", -0.15, 1, 9, 2.41, 2.49, 12.3, -0.11], ["Si", -0.18, 1, 3, 2.49, 2.55, 13.9, -0.01], ["Si", -0.23, 1, 7, 2.59, 2.75, 15.4, -0.25], ["Mo", -0.43, 1, 10, 2.59, 2.84, 16.8, 0.45], ["Si", 0.99, 1, 4, 2.53, 2.6, 13.5, -0.09], ["Mo", 1.29, 1, 8, 2.47, 2.62, 14.9, 0.14], ["Si", 1.05, 1, 4, 2.56, 2.59, 14.3, -0.11], ["Mo", -1.69, 1, 8, 2.49, 2.59, 14.4, 0.13], ["Si", -1.42, 1, 4, 2.54, 2.57, 13.9, -0.11], ["Si", -1.29, 1, 4, 2.49, 2.55, 13.1, -0.11], ["Si", 1.6, 1, 5, 2.41, 2.74, 15.1, -0.03], ["Si", -1.88, 1, 5, 2.46, 2.62, 14.5, -0.09], ["Mo", "bulk", null, 10, 2.6, 2.61, 13.3, 0.16], ["Si", "bulk", null, 5, 2.6, 2.61, 13.4, -0.08]]}, "r²SCAN_other_forms": [{"repeat_in_coincidence_cells": 1, "boundary_energy_J_m2": 2.219, "excess_volume_A3_per_A2": 0.31}, {"repeat_in_coincidence_cells": 1, "boundary_energy_J_m2": 2.354, "excess_volume_A3_per_A2": 0.63}], "r²SCAN_structure": {"about": "The relaxed bicrystal, in Cartesian Å. One boundary lies at z = 12.86, and the other at about 0.", "cell": [[4.528, 0.0, 0.0], [-2.264, 9.864, 0.0], [0.0, 0.0, 25.726]], "atoms": ["Si 2.26 8.80 0.99", "Si 2.26 5.85 1.05", "Mo 2.26 3.29 1.29", "Si 2.26 0.84 1.60", "Si 0.00 7.95 2.02", "Mo 0.00 5.39 2.14", "Si 0.00 2.78 2.36", "Si 0.00 0.24 2.99", "Mo 2.26 7.47 3.15", "Si 2.26 4.84 3.37", "Si 2.26 2.31 3.70", "Mo 0.00 9.59 4.04", "Si 0.00 6.94 4.31", "Si 0.00 4.35 4.60", "Mo 0.00 1.79 4.92", "Si 2.26 9.04 5.24", "Si 2.26 6.43 5.54", "Mo 2.26 3.86 5.81", "Si 2.26 1.28 6.11", "Si 0.00 8.51 6.44", "Mo 0.00 5.93 6.70", "Si 0.00 3.36 6.99", "Si 0.00 0.73 7.32", "Mo 2.26 8.01 7.62", "Si 2.26 5.43 7.91", "Si 2.26 2.84 8.21", "Mo 2.26 0.20 8.50", "Si 0.00 7.48 8.84", "Si 0.00 4.94 9.13", "Mo 0.00 2.32 9.37", "Si 2.26 9.53 9.66", "Si 2.26 6.99 10.13", "Mo 2.26 4.39 10.35", "Si 2.26 1.83 10.49", "Si 0.00 8.93 10.98", "Mo 0.00 6.45 11.18", "Si 0.00 3.93 11.44", "Si 0.00 1.16 11.57", "Mo 2.26 8.55 12.43", "Si 2.26 5.98 12.64", "Si 2.26 3.31 12.69", "Mo 2.26 0.82 12.71", "Si 0.00 1.07 13.86", "Si 0.00 4.01 13.91", "Mo 0.00 6.58 14.15", "Si 0.00 9.03 14.46", "Si 2.26 1.91 14.88", "Mo 2.26 4.48 15.01", "Si 2.26 7.08 15.23", "Si 2.26 9.63 15.85", "Mo 0.00 2.39 16.01", "Si 0.00 5.02 16.23", "Si 0.00 7.56 16.57", "Mo 2.26 0.27 16.91", "Si 2.26 2.92 17.17", "Si 2.26 5.52 17.46", "Mo 2.26 8.08 17.78", "Si 0.00 0.82 18.10", "Si 0.00 3.43 18.40", "Mo 0.00 6.01 18.68", "Si 0.00 8.59 18.98", "Si 2.26 1.35 19.30", "Mo 2.26 3.93 19.56", "Si 2.26 6.51 19.85", "Si 2.26 9.13 20.18", "Mo 0.00 1.86 20.48", "Si 0.00 4.43 20.77", "Si 0.00 7.03 21.07", "Mo 0.00 9.66 21.37", "Si 2.26 2.38 21.70", "Si 2.26 4.93 21.99", "Mo 2.26 7.54 22.24", "Si 0.00 0.34 22.52", "Si 0.00 2.88 22.99", "Mo 0.00 5.47 23.22", "Si 0.00 8.04 23.35", "Si 2.26 0.93 23.85", "Mo 2.26 3.41 24.04", "Si 2.26 5.94 24.31", "Si 2.26 8.71 24.44", "Mo 0.00 1.31 25.29", "Si 0.00 3.89 25.50", "Si 0.00 6.55 25.55", "Mo 0.00 9.04 25.57"]}, "run_times": ["search for the boundary's low forms, on the learned potential NEP89 (in LAMMPS) and the learned potential PET-MAD, 2 runs: 466 to 660 s each on 16 vCPUs (AMD EPYC).", "r²SCAN relaxation of the bulk, in our DFT code (3 atoms): 138 s on 16 vCPUs (AMD EPYC).", "r²SCAN relaxation of one form of the boundary, with single points of it and of the perfect crystal, in our DFT code, 4 runs (84 atoms): 239 to 354 s each on 16 vCPUs (AMD EPYC).", "r²SCAN relaxation of one form of the boundary, with single points of it and of the perfect crystal, in our DFT code (162 atoms): 367 s on 32 vCPUs (AMD EPYC).", "r²SCAN single points of the bicrystal and the perfect crystal, in our DFT code, 3 runs (84 atoms): 738 to 928 s each on 16 vCPUs (AMD EPYC, Intel Xeon).", "search for the weakest cut, on the learned potential PET-MAD (84 atoms): 209 s on 16 vCPUs (AMD EPYC).", "r²SCAN relaxation and single point of the cleaved cell, in our DFT code, 2 runs (84 atoms): 1,040 to 2,034 s each on 16 vCPUs (AMD EPYC).", "PBEsol relaxation of the bulk, in our DFT code (3 atoms): 99 s on 16 vCPUs (AMD EPYC).", "PBEsol single points of the bicrystal and the perfect crystal, in our DFT code (84 atoms): 308 s on 16 vCPUs (AMD EPYC).", "PBEsol single point of the cleaved cell, in our DFT code (84 atoms): 468 s on 16 vCPUs (AMD EPYC).", "RPBE relaxation of the bulk, in our DFT code (3 atoms): 151 s on 16 vCPUs (AMD EPYC).", "RPBE single points of the bicrystal and the perfect crystal, in our DFT code (84 atoms): 312 s on 16 vCPUs (AMD EPYC).", "RPBE single point of the cleaved cell, in our DFT code (84 atoms): 436 s on 16 vCPUs (AMD EPYC)."]}